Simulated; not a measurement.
{"what": "One Cl atom of 5 eV hits a free sheet of graphene, along the normal, as an ion from a plasma would", "aimed_at": "a point 0.1 Å from the highest C atom", "series": "Other records change one of the energy, the projectile, the angle, the aim and the surface.", "method": "Born–Oppenheimer dynamics on r²SCAN forces from plane-wave PAW DFT in VASP, at a cutoff of 400 eV, with the PAW files C_GW_new and Cl_h, the Γ point, Gaussian smearing of 0.2 eV and no dipole correction. Our script moved the atoms by velocity Verlet, with a varying time step. The slab was relaxed in r²SCAN, to forces of 0.03 eV/Å, and starts at rest, with no thermal or zero-point motion. The Cl arrives as a neutral atom with 5 eV far from the surface, and stands for an ion that has been neutralised on its way in. It starts spin-polarised, and the total spin is free to change. Atoms over 7.9 Å to the side of the first contact have a weak friction, which takes up what would have spread sideways, unless the projectile has touched them or they're off their sites. Spin-polarised states are tried as atoms come loose. They're also tried every 70 steps while a bond is broken. From 91 fs on, up to 32 more trials come every four steps while a recoil of B, C, N, O, S, Se, Mo or W that has been torn from its bonds has no moment, or has come back with a high spin (when a lower one is tried), and up to 20 of them every ten steps while a bond is broken and there's no spin. A torn recoil counts as loose. If a trial's state is lower, and the atom or group that gains the moment is loose, that gets the difference back as motion, having been pulled back by too high a state. Otherwise the difference is lost. Whatever comes clear of the slab is taken out of the cell, and its energy is corrected for the rest of its way by calculating it and the slab apart. The run ends 60 fs after the last atom had 1 eV or was on its way out, or at a limit of time or steps. It goes on for up to 510 fs after the hardest collision while a halogen, or a projectile heavier than He, is driven in and most of the energy is potential, since it may then rebound. If a bond has changed, or the slab has gained or lost an atom, it's then relaxed with its back held, which is a sudden quench. In the energy's account and the table of steps, what can't get away counts as it was when taken out.", "surface": "The sheet has the bulk crystal's lattice, and hangs free. The cell is C₁₅₀, over 391 Å², and 0.0 Å thick.", "known_errors": "This is one trajectory, and no yield or mean. The first collision changes smoothly with the aim and the energy, but what leaves and what damage stays can change wholly with a shift of a few tenths of an Å, as a real surface's vibrations would bring. The surface is undamaged, where one under a plasma is soon disordered. The electrons stay in their ground state, so an ion's neutralisation energy and any heating of the electrons are left out. The usual cells' sizes and frictions were tested with the learned potential NEP89 and a ZBL repulsion, on 780 impacts of Ar at 25 to 75 eV on 13 surfaces, against cells of about 800 to 1,500 atoms, which for the amorphous ones were wider but no deeper. The projectile's fate was the same in 97%, and the energy that it kept differed by a mean 0.4% of the impact's. Where either cell lost an atom off its top, both lost as many in about 70%. The counts of broken bonds differed by 28% of their mean. The sheet has no substrate, which would stiffen it, and could catch or send back what passes through. This sort of impact hasn't been checked against measurements.", "doubts": ["Some of these results are doubtful; see the notes after them."], "depths": "Depths count down from the host's top, which is the highest atom of its own elements in the slab at rest, outside any loose molecule, and are negative above that. Bonds are judged by distance.", "first_atoms_near_the_line_of_flight_in_r²SCAN": [{"atom": "C", "depth_Å": 0.0, "off_the_line_by_Å": 0.1, "bonded_to": "3 C", "its_shortest_bond_Å": 1.42}, {"atom": "C", "depth_Å": 0.0, "off_the_line_by_Å": 1.36, "bonded_to": "3 C", "its_shortest_bond_Å": 1.42}, {"atom": "C", "depth_Å": 0.0, "off_the_line_by_Å": 1.39, "bonded_to": "3 C", "its_shortest_bond_Å": 1.42}, {"atom": "C", "depth_Å": 0.0, "off_the_line_by_Å": 1.52, "bonded_to": "3 C", "its_shortest_bond_Å": 1.42}], "outcome_in_r²SCAN": "The Cl is reflected, but lacks 0.08 eV along the normal to get away, and so would fall back, which wasn't followed. Nothing else leaves within 164 fs. No bond is left broken or new.", "the_trajectory_in_r²SCAN": {"fs": 164, "steps": 76, "the_projectile's_greatest_depth_Å": -1.48, "its_closest_approaches_Å": {"C": 1.48}, "falls_to_a_lower_electronic_state": ["0.01 eV at 70 fs, of which 0.01 went back into motion"], "what_came_clear": [{"what": "Cl", "through": "the top", "clear_after_fs": 104, "lacks_along_the_normal_to_get_away_eV": 0.08, "kinetic_energy_sideways_eV": 0.0, "cost_of_the_rest_of_its_way_when_taken_out_eV": 1.11}], "greatest_kinetic_energy_of_one_of_the_slab's_atoms_eV": {"C": {"in_the_trajectory": 1.9, "from_a_head-on_collision_of_two_free_atoms": 3.78}}, "where_the_energy_is_at_the_end_eV": {"the_motion_of_all_that_left": 1.04, "the_motion_of_all_that_stayed": 3.47, "potential_energy": 0.22, "taken_up_by_friction": 0.31, "lost_in_changes_of_electronic_state": 0.0, "lost_by_the_total's_error": -0.05}, "some_steps": {"columns": ["fs", "the projectile's depth, Å", "its kinetic energy, eV", "its nearest atom, Å", "the slab's kinetic energy, eV", "the potential energy, eV"], "rows": [[1.3, -3.43, 6.1, "C 3.43", 0.0, -1.1], [12.2, -2.79, 6.14, "C 2.79", 0.0, -1.15], [23.1, -2.18, 5.4, "C 2.14", 0.06, -0.47], [36.7, -1.56, 1.25, "C 1.48", 0.86, 2.91], [38.6, -1.52, 0.57, "C 1.49", 1.51, 2.93], [78.2, -2.06, 1.13, "C 3.18", 2.78, 1.13], [104.2, -2.69, 1.04, "C 3.73", 2.38, 1.55], [145.7, null, null, null, 2.43, 1.39]]}}, "the_hardest_collision": {"about": "The step with the greatest force on the projectile, before anything had left. Its potential energy counts from the slab at rest and the projectile far away, and is a single point in each method on r²SCAN's structures. ", "fs": 36.7, "depth_Å": -1.56, "nearest_atom": "C", "distance_Å": 1.48, "r²SCAN_force_eV_per_Å": 17.1, "the_projectile's_kinetic_energy_eV": 1.25, "potential_energy_eV": {"r²SCAN": 2.91, "r²SCAN+rVV10": 2.76, "PBEsol": 2.34, "RPBE": 3.35}, "the_methods'_spread": "1.01 eV, which is 20% of the impact's energy", "potential_energy_in_tests_eV": {"r²SCAN with a cutoff of 600 eV": 2.87}}, "starting_structure": {"about": "36 atoms at and beneath the first contact, relaxed in r²SCAN. All places are in Cartesian Å, with x and y from the aim, and z from the host's top. The line of flight crosses x = y = 0 at z = 0.00.", "cell": [[-18.41, -10.629, 0.0], [0.0, -21.258, 0.0], [0.0, 0.0, 14.0]], "atoms": ["C -0.09 -0.03 0.00", "C 1.13 -0.74 0.00", "C -0.09 1.38 0.00", "C -1.32 -0.74 0.00", "C 2.36 -0.03 0.00", "C 1.13 2.09 0.00", "C 1.13 -2.16 0.00", "C -1.32 2.09 0.00", "C -1.32 -2.16 0.00", "C -2.55 -0.03 0.00", "C 2.36 1.38 0.00", "C -0.09 -2.87 0.00", "C -2.55 1.38 0.00", "C 3.59 -0.74 0.00", "C 1.13 3.51 0.00", "C 2.36 -2.87 0.00", "C -1.32 3.51 0.00", "C -2.55 -2.87 0.00", "C -3.78 -0.74 0.00", "C 3.59 2.09 0.00", "C 3.59 -2.16 0.00", "C -0.09 4.22 0.00", "C -0.09 -4.29 0.00", "C -3.78 2.09 0.00", "C -3.78 -2.16 0.00", "C 4.82 -0.03 0.00", "C 2.36 4.22 0.00", "C 2.36 -4.29 0.00", "C -2.55 4.22 0.00", "C -2.55 -4.29 0.00", "C -5.00 -0.03 0.00", "C 4.82 1.38 0.00", "C 3.59 3.51 0.00", "C 1.13 -4.99 0.00", "C -3.78 3.51 0.00", "C -1.32 -4.99 0.00"]}, "notes_on_the_results": {"doubts": ["The Cl that was too slow to get away was taken out all the same, so the slab afterwards lacks it."]}, "run_times": ["r²SCAN relaxation in VASP (150 atoms): 742 s on 32 vCPUs (AMD EPYC).", "single points of a free atom or molecule in VASP, in several spin states (r²SCAN), 2 runs (1 atoms): 28 to 45 s each on 16 vCPUs (AMD EPYC).", "a leg of a r²SCAN trajectory in VASP, 3 runs (151 atoms): 4,402 to 7,661 s each on 32 vCPUs (AMD EPYC).", "single points in VASP (r²SCAN, r²SCAN+rVV10, PBEsol, RPBE), 2 runs (150 to 151 atoms): 257 to 455 s each on 32 vCPUs (AMD EPYC, Intel Xeon).", "single points of a free atom or molecule in VASP, in several spin states (r²SCAN, r²SCAN+rVV10, PBEsol, RPBE) (1 atoms): 68 s on 16 vCPUs (AMD EPYC).", "r²SCAN single point in VASP, with Bader's charges by critic2 (150 atoms): 205 s on 32 vCPUs (AMD EPYC).", "single point in VASP (r²SCAN), 2 runs (150 to 151 atoms): 176 to 390 s each on 32 vCPUs (AMD EPYC)."]}